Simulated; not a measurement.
{"material": "amorphous La₅₅Si₃₅Ti₁₀ oxide", "family": "silicate, aluminate and oxynitride glasses", "design": {"Al": 0, "Mg": 0, "Sr": 0, "La": 55, "Y": 0, "Sc": 0, "Ta": 0, "Ti": 10, "nitrogen": 0}, "nominal_atomic_percent": {"La": 20.18, "Si": 12.84, "Ti": 3.67, "O": 63.3}, "method": "One small cell of this glass, which a learned potential quenched from the melt. r²SCAN in the DFT code relaxed the atoms without spin, in a cell whose volume the potential had set, and HSE06 was run on the result. A gap lies between a cell's highest filled and lowest empty levels at Γ, so tail and defect states count. The formation energy is from the elements' crystals and O₂ and N₂ molecules, with no correction. The quench is many orders of magnitude faster than any real melt's, and the glass has no hydrogen or pores, so a deposited film may be denser or lighter. This composition may crystallise or unmix when it is really melted.", "check_against_measurements": "None of these values has been checked against measurements.", "atoms_in_the_cell": {"La": 16, "O": 50, "Si": 10, "Ti": 3}, "shows_crystalline_order": false, "formation_energy_ev_per_atom": -3.443, "r2scan_gap_ev": 3.936, "hse06_gap_ev": 5.252, "relaxation": {"converged": true, "steps": 8, "energy_change_ev": -0.168, "largest_force_left_ev_per_angstrom": 0.044}, "structure_from_the_learned_potential": {"cubic_cell_side_angstrom": 10.523, "positions_angstrom": {"La": [[10.283, 0.231, 5.599], [3.673, 7.005, 3.233], [4.514, 8.406, 10.157], [6.674, 1.253, 6.304], [8.339, 9.855, 1.327], [4.256, 0.614, 2.371], [0.263, 6.186, 1.919], [5.697, 4.829, 8.315], [0.703, 2.437, 1.44], [9.847, 4.735, 8.777], [2.279, 3.593, 4.925], [7.821, 8.629, 7.95], [0.703, 7.249, 5.366], [7.557, 3.122, 0.943], [2.877, 2.16, 8.783], [0.675, 8.418, 9.24]], "O": [[9.403, 7.001, 3.896], [0.111, 8.627, 1.142], [4.907, 8.316, 4.976], [3.309, 4.323, 7.529], [0.995, 5.033, 6.581], [3.4, 1.271, 4.544], [2.931, 2.957, 2.475], [4.168, 0.456, 10.104], [0.657, 1.76, 9.394], [9.238, 6.875, 9.802], [9.217, 1.365, 0.724], [2.152, 9.542, 5.653], [2.937, 6.805, 6.537], [7.013, 5.873, 4.156], [8.134, 6.599, 1.734], [10.069, 10.043, 3.251], [10.148, 8.514, 7.05], [6.956, 8.011, 10.371], [5.549, 2.835, 2.313], [4.286, 0.005, 6.726], [7.109, 8.36, 3.353], [7.797, 5.885, 7.226], [5.954, 0.107, 3.967], [8.98, 0.808, 7.392], [1.592, 5.61, 3.749], [8.491, 2.845, 9.149], [6.418, 0.105, 8.568], [2.894, 8.808, 8.442], [4.35, 5.058, 1.489], [7.206, 5.256, 10.175], [1.959, 1.468, 6.652], [7.269, 9.411, 5.803], [5.355, 7.888, 7.783], [8.466, 1.648, 4.772], [2.37, 6.532, 0.902], [9.233, 9.86, 9.593], [5.45, 2.529, 9.183], [6.451, 3.674, 6.292], [9.166, 4.127, 5.298], [4.376, 8.76, 1.879], [9.032, 3.412, 2.732], [2.58, 3.915, 10.347], [0.375, 2.377, 4.187], [6.51, 0.847, 0.61], [10.255, 4.41, 0.474], [1.763, 0.155, 1.865], [1.452, 6.164, 8.759], [4.205, 6.019, 9.646], [1.559, 8.263, 3.253], [4.259, 4.618, 4.009]], "Si": [[0.827, 9.453, 2.399], [2.964, 0.43, 5.839], [7.908, 6.93, 3.345], [3.253, 5.324, 0.244], [6.247, 9.164, 4.549], [9.339, 2.896, 4.218], [5.688, 0.98, 9.718], [7.836, 6.671, 0.102], [2.268, 5.594, 7.472], [4.319, 3.827, 2.597]], "Ti": [[3.934, 8.512, 6.913], [7.585, 4.948, 5.698], [9.43, 1.228, 9.214]]}}, "structure_relaxed_by_dft": {"cubic_cell_side_angstrom": 10.523, "positions_angstrom": {"La": [[10.303, 0.251, 5.611], [3.706, 6.993, 3.231], [4.509, 8.399, 10.177], [6.667, 1.237, 6.282], [8.4, 9.879, 1.34], [4.249, 0.617, 2.38], [0.27, 6.193, 1.918], [5.703, 4.803, 8.312], [0.729, 2.457, 1.468], [9.841, 4.704, 8.792], [2.322, 3.579, 4.944], [7.841, 8.676, 7.963], [0.715, 7.255, 5.351], [7.608, 3.164, 0.993], [2.87, 2.153, 8.8], [0.682, 8.405, 9.24]], "O": [[9.388, 6.979, 3.904], [0.109, 8.64, 1.153], [4.919, 8.288, 4.972], [3.299, 4.307, 7.531], [1.014, 5.043, 6.544], [3.345, 1.232, 4.529], [2.953, 2.941, 2.467], [4.197, 0.48, 10.114], [0.58, 1.814, 9.337], [9.244, 6.873, 9.806], [9.252, 1.4, 0.761], [2.103, 9.537, 5.682], [2.938, 6.81, 6.561], [6.984, 5.845, 4.102], [8.141, 6.581, 1.732], [10.131, 10.038, 3.266], [10.145, 8.482, 7.105], [6.961, 8.001, 10.373], [5.575, 2.867, 2.292], [4.288, 10.505, 6.702], [7.121, 8.365, 3.347], [7.713, 5.869, 7.186], [5.942, 0.103, 4.002], [8.952, 0.773, 7.393], [1.574, 5.584, 3.724], [8.416, 2.831, 9.146], [6.433, 0.106, 8.56], [2.906, 8.822, 8.459], [4.322, 5.077, 1.494], [7.22, 5.252, 10.171], [1.985, 1.454, 6.678], [7.268, 9.388, 5.806], [5.35, 7.923, 7.807], [8.453, 1.656, 4.737], [2.389, 6.584, 0.862], [9.201, 9.876, 9.621], [5.423, 2.521, 9.1], [6.388, 3.689, 6.241], [9.125, 4.109, 5.365], [4.415, 8.768, 1.884], [9.108, 3.49, 2.77], [2.544, 3.929, 10.375], [0.373, 2.378, 4.256], [6.564, 0.899, 0.566], [10.2, 4.376, 0.464], [1.789, 0.145, 1.83], [1.443, 6.146, 8.752], [4.213, 5.993, 9.628], [1.612, 8.25, 3.221], [4.258, 4.605, 4.006]], "Si": [[0.87, 9.449, 2.395], [2.954, 0.399, 5.842], [7.895, 6.925, 3.339], [3.244, 5.34, 0.232], [6.244, 9.146, 4.555], [9.35, 2.915, 4.252], [5.708, 1.0, 9.698], [7.839, 6.67, 0.101], [2.264, 5.585, 7.466], [4.327, 3.833, 2.587]], "Ti": [[3.935, 8.506, 6.944], [7.532, 4.935, 5.662], [9.373, 1.244, 9.202]]}}, "run_times": ["a learned potential's quench at 7 K/ps in LAMMPS, 4 melts to a run, 4 runs (398 to 403 atoms): 2,834 to 3,380 s each on 4 vCPUs (AMD EPYC, Intel Xeon).", "a learned potential's quench of 6 small cells in LAMMPS (79 atoms): 207 s on 4 vCPUs (AMD EPYC).", "r²SCAN relaxation, 6 runs (79 to 82 atoms): 39 to 89 s each on 16 vCPUs (AMD EPYC, Intel Xeon).", "r²SCAN single point, 6 runs (79 to 82 atoms): 6 to 29 s each on 16 vCPUs (AMD EPYC, Intel Xeon).", "HSE06 single point, 6 runs (79 to 82 atoms): 14 to 40 s each on 16 vCPUs (AMD EPYC, Intel Xeon)."]}